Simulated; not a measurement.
{"material": "Fm-3m BaSe(100) on P-42₁m AgYTe₂(100)", "family": "junctions of semiconductors and insulators", "design": {"substrate": "AgYTe2", "film": "BaSe", "fit": 1}, "method": "One abrupt interface between two stoichiometric slabs in vacuum, at 0 K, with the film strained to the substrate. Indices are on the axes of each space group's standard setting. Each crystal was relaxed beforehand in r²SCAN+rVV10 in VASP. The learned potential PET-MAD ranked its faces and endings, and with D3 chose the arrangement, and but for magnetic metals and some other magnets set the film's thinning and inner displacements and each slab's far face, which DFT holds as they are. r²SCAN+rVV10 in our DFT code (PAW, 480 eV, dipole correction) relaxed up to 6 Å on each side of the interface, and the same atoms of each slab alone, for up to three pairs of endings. The values are those of the pair with the highest work of separation less the cost of its two cuts, which is the potential's less what the bare slabs gain in DFT. Band edges are those of the unstrained bulk crystals in HSE06, plus any spin–orbit shift from r²SCAN in VASP, lined up by the atoms' potentials in each slab's middle, and followed to the interface along any field there.", "check_against_measurements": {"summary": "The valence offsets were compared with published measurements on 103 pairs, whatever face was measured, and the conduction offsets on 40, many of them derived from measured gaps. They were 0.91 and 0.93 eV off (root mean square). Half of the valence offsets were within 0.38 eV, but 19 missed by over 1 eV, and the worst by 3.9 eV. Sorted afterwards, those with a face that is said to be made neutral by a partly filled plane, or with a warning of a field, did no better than predicting no change, and those with a gap of over 6 eV were about 1.2 eV off. The work and the dipole are unchecked. About a fifth of the library was added after this comparison: most of its magnets, ordered alloys and semimetals, every crystal of over 24 atoms, and those with Pr, Nd or a noble gas.", "properties": {"valence offset": {"bar": "missed, with a mean error in a change of 0.92 eV, against a bar of 0.35 and 1.76 for predicting no change", "least_change_taken_as_resolved": "0.95 eV"}, "conduction offset": {"bar": "missed, with a mean error in a change of 0.70 eV, against a bar of 0.35 and 1.42 for predicting no change", "least_change_taken_as_resolved": "0.95 eV"}}}, "known_limit": "Our DFT code often warns that a k-mesh, which is shifted off Γ, lacks the crystal's symmetry. For 107 bulk crystals with that warning, the HSE06 gaps were within 0.1 eV of VASP's. Its effect on the slabs is untested.", "warnings": ["Nothing tests how far the two crystals would react in time, or whether this interface could be grown. Other faces, endings or oxygen contents can give very different values."], "substrate": {"formula": "AgYTe2", "space_group": "P-42_1m", "lattice_lengths_A": [7.124, 7.124, 4.634], "face": "(100)", "cells_in_the_ending": 1, "outer_planes_before_relaxing": "Te, AgY at 1.4 Å, Te at 2.9 Å", "on_the_relaxed_bare_face": "each element's outermost atom lies at a depth of 0.0 Å for Te, 1.6 Å for Y and 2.1 Å for Ag", "hse06_gap_eV": 1.44, "r2scan_rvv10_gap_without_spin_orbit_coupling_eV": 1.08, "spin_orbit_coupling_included": true, "bare_ionisation_energy_eV": 5.85, "bare_electron_affinity_eV": 4.41}, "film": {"formula": "BaSe", "space_group": "Fm-3m", "lattice_lengths_A": [6.609, 6.609, 6.609], "face": "(100)", "cells_in_the_ending": 1, "outer_planes_before_relaxing": "BaSe, BaSe at 3.3 Å", "on_the_relaxed_bare_face": "each element's outermost atom lies at a depth of 0.0 Å for Se and 0.0 Å for Ba", "note": "The lattice lengths are the unstrained crystal's, and the bare levels the strained film's.", "hse06_gap_eV": 2.67, "r2scan_rvv10_gap_without_spin_orbit_coupling_eV": 2.31, "spin_orbit_coupling_included": true, "bare_ionisation_energy_eV": 4.77, "bare_electron_affinity_eV": 2.11}, "fit": "3 cells of BaSe(100) on 2 of AgYTe₂(100), with [011] along [001], in 66.0 Å² and 92 atoms; the film is strained by +1.6% and −0.9% in the plane and +0.1% along its normal", "values": {"valence_offset_eV": 0.81, "conduction_offset_eV": 2.05, "work_of_separation_J_per_m2": 0.23, "shortest_distance_across_A": 3.53, "interface_dipole_eV": -0.26, "alignment": "staggered (type II), with the lower conduction edge in AgYTe₂ and the higher valence edge in BaSe"}, "standard_errors": {}, "definitions": {"valence_offset_eV": "The film's valence edge less the substrate's.", "conduction_offset_eV": "The film's conduction edge less the substrate's.", "work_of_separation_J_per_m2": "The energy to part the interface into two relaxed slabs, with the film still strained.", "shortest_distance_across_A": "The shortest distance between an atom of the substrate and one of the film.", "interface_dipole_eV": "How far joining raises the film's levels against the substrate's, from where a common vacuum level puts them."}, "search": ["the learned potential PET-MAD, with D3's dispersion, relaxed 32 placings, and has a work of separation of 0.30 J/m² for this one", "AgYTe₂ ends, before relaxing and in one cell of its face, in Te, AgY at 1.4 Å, Te at 2.9 Å", "BaSe ends, before relaxing and in one cell of its face, in BaSe, BaSe at 3.3 Å"], "other_endings": [], "bonding": "shortest distance across 3.53 Å (Ba–Te, the film's atom first); contacts within 1.17 times their covalent radii and 0.7 Å of both atoms' shortest: Ba–Te 3.0 per nm² at 3.53–3.68 Å", "structure": {"cell_A": [[4.634, 0.0, 0.0], [0.0, 14.249, 0.0], [0.0, 0.0, 57.6]], "symbols": "Te Ag Y Te Te Ag Y Te Te Ag Y Te Te Ag Y Te Te Ag Y Te Te Ag Y Te Te Ag Y Te Te Ag Y Te Te Ag Y Te Te Ag Y Te Te Ag Y Te Te Ag Y Te Te Ag Y Te Te Ag Y Te Ba Se Ba Se Ba Se Ba Se Ba Se Ba Se Ba Se Ba Se Ba Se Ba Se Ba Se Ba Se Ba Se Ba Se Ba Se Ba Se Ba Se Ba Se", "substrate_atoms": 56, "positions_from_the_learned_potential_A": [[3.52, 2.34, 6.54], [3.8, 0.66, 8.66], [1.19, 3.38, 8.14], [3.51, 5.1, 9.48], [1.3, 1.52, 10.44], [4.59, 3.66, 11.8], [3.66, 14.2, 11.79], [1.32, 5.68, 13.22], [3.31, 2.12, 13.9], [0.0, 0.0, 15.34], [0.94, 3.56, 15.34], [3.31, 5.0, 16.79], [1.32, 1.44, 17.46], [0.0, 3.56, 18.91], [3.7, 0.0, 18.91], [1.32, 5.68, 20.35], [3.31, 2.12, 21.03], [0.0, 0.0, 22.47], [0.94, 3.56, 22.47], [3.31, 5.0, 23.91], [1.32, 1.44, 24.59], [4.6, 3.48, 26.02], [3.66, 0.04, 25.97], [1.32, 5.59, 27.37], [3.49, 2.01, 28.34], [3.81, 13.58, 29.13], [1.15, 3.69, 29.64], [3.48, 4.84, 31.18], [3.52, 9.46, 6.54], [3.8, 7.78, 8.66], [1.19, 10.5, 8.14], [3.51, 12.23, 9.48], [1.3, 8.65, 10.44], [4.59, 10.79, 11.8], [3.66, 7.07, 11.79], [1.32, 12.81, 13.22], [3.31, 9.24, 13.9], [0.0, 7.12, 15.34], [0.94, 10.69, 15.34], [3.31, 12.13, 16.79], [1.32, 8.57, 17.46], [0.0, 10.69, 18.91], [3.7, 7.12, 18.91], [1.32, 12.81, 20.35], [3.31, 9.24, 21.03], [0.0, 7.12, 22.47], [0.94, 10.69, 22.47], [3.31, 12.13, 23.91], [1.32, 8.57, 24.59], [4.6, 10.6, 26.01], [3.67, 7.17, 25.98], [1.31, 12.72, 27.37], [3.49, 9.18, 28.34], [3.93, 6.56, 29.14], [1.16, 10.87, 29.65], [3.49, 11.93, 31.28], [1.31, 6.53, 51.03], [3.63, 8.91, 51.06], [3.63, 8.91, 47.81], [1.31, 6.54, 47.8], [1.31, 6.53, 44.49], [3.63, 8.9, 44.49], [3.63, 8.9, 41.18], [1.31, 6.53, 41.18], [1.31, 6.53, 37.86], [3.63, 8.91, 37.9], [3.63, 8.9, 34.59], [1.31, 6.56, 34.69], [1.31, 1.78, 51.03], [3.63, 4.16, 51.06], [3.63, 4.16, 47.81], [1.31, 1.79, 47.8], [1.31, 1.78, 44.49], [3.63, 4.16, 44.49], [3.63, 4.16, 41.18], [1.31, 1.78, 41.18], [1.31, 1.77, 37.82], [3.63, 4.15, 37.91], [3.63, 4.17, 34.61], [1.32, 1.78, 34.59], [1.31, 11.28, 51.03], [3.63, 13.66, 51.06], [3.63, 13.66, 47.81], [1.31, 11.29, 47.8], [1.31, 11.28, 44.49], [3.63, 13.65, 44.49], [3.63, 13.65, 41.18], [1.31, 11.28, 41.18], [1.31, 11.28, 37.85], [3.63, 13.66, 37.88], [3.64, 13.64, 34.54], [1.31, 11.24, 34.69]], "relaxed_positions_A": [[3.52, 2.34, 6.54], [3.8, 0.66, 8.66], [1.19, 3.38, 8.14], [3.51, 5.1, 9.48], [1.3, 1.52, 10.44], [4.59, 3.66, 11.8], [3.66, 14.2, 11.79], [1.32, 5.68, 13.22], [3.31, 2.12, 13.9], [0.0, 0.0, 15.34], [0.94, 3.56, 15.34], [3.31, 5.0, 16.79], [1.32, 1.44, 17.46], [0.0, 3.56, 18.91], [3.7, 0.0, 18.91], [1.32, 5.68, 20.35], [3.31, 2.12, 21.03], [0.0, 0.0, 22.47], [0.94, 3.56, 22.47], [3.31, 5.0, 23.91], [1.32, 1.44, 24.59], [4.57, 3.45, 26.06], [3.67, 0.05, 26.01], [1.31, 5.56, 27.37], [3.46, 2.0, 28.36], [3.82, 13.58, 29.15], [1.14, 3.71, 29.71], [3.47, 4.9, 31.21], [3.52, 9.46, 6.54], [3.8, 7.78, 8.66], [1.19, 10.5, 8.14], [3.51, 12.23, 9.48], [1.3, 8.65, 10.44], [4.59, 10.79, 11.8], [3.66, 7.07, 11.79], [1.32, 12.81, 13.22], [3.31, 9.24, 13.9], [0.0, 7.12, 15.34], [0.94, 10.69, 15.34], [3.31, 12.13, 16.79], [1.32, 8.57, 17.46], [0.0, 10.69, 18.91], [3.7, 7.12, 18.91], [1.32, 12.81, 20.35], [3.31, 9.24, 21.03], [0.0, 7.12, 22.47], [0.94, 10.69, 22.47], [3.31, 12.13, 23.91], [1.32, 8.57, 24.59], [4.58, 10.58, 26.04], [3.68, 7.16, 26.03], [1.3, 12.7, 27.36], [3.47, 9.18, 28.35], [3.97, 6.58, 29.17], [1.16, 10.9, 29.71], [3.49, 11.96, 31.3], [1.31, 6.53, 51.02], [3.63, 8.9, 51.04], [3.63, 8.9, 47.79], [1.31, 6.53, 47.79], [1.31, 6.52, 44.48], [3.63, 8.9, 44.48], [3.63, 8.9, 41.17], [1.31, 6.52, 41.17], [1.31, 6.53, 37.88], [3.63, 8.9, 37.88], [3.63, 8.88, 34.64], [1.31, 6.55, 34.64], [1.31, 1.78, 51.02], [3.63, 4.16, 51.04], [3.63, 4.16, 47.79], [1.31, 1.78, 47.79], [1.31, 1.78, 44.48], [3.63, 4.15, 44.48], [3.63, 4.15, 41.17], [1.31, 1.78, 41.17], [1.31, 1.77, 37.84], [3.63, 4.14, 37.89], [3.63, 4.17, 34.66], [1.31, 1.78, 34.5], [1.31, 11.28, 51.02], [3.63, 13.65, 51.04], [3.63, 13.65, 47.79], [1.31, 11.28, 47.79], [1.31, 11.27, 44.48], [3.63, 13.65, 44.48], [3.63, 13.65, 41.17], [1.31, 11.27, 41.17], [1.31, 11.28, 37.86], [3.63, 13.65, 37.84], [3.63, 13.65, 34.57], [1.31, 11.23, 34.61]], "largest_force_eV_per_A": 0.019}, "run_times": ["structure search with the learned potential PET-MAD and D3 (92 atoms): 118 s on 16 vCPUs (AMD EPYC).", "r²SCAN+rVV10 potentials and edges of a bulk crystal in our DFT code, 2 runs (2 to 8 atoms): 6 to 7 s each on 16 vCPUs (AMD EPYC, Intel Xeon).", "HSE06 band edges of a bulk crystal in our DFT code, 2 runs (2 to 8 atoms): 6 to 19 s each on 16 vCPUs (AMD EPYC).", "r²SCAN+rVV10 relaxation of a slab in our DFT code, 3 runs (36 to 92 atoms): 34 to 779 s each on 16 vCPUs (AMD EPYC, Intel Xeon).", "r²SCAN+rVV10 single point of a slab in our DFT code, 3 runs (36 to 92 atoms): 39 to 434 s each on 16 vCPUs (Intel Xeon)."]}